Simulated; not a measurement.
{"formula": "Sr5CrN5", "space_group": "C2/m", "property": "effective masses", "method": {"name": "r²SCAN without spin–orbit coupling or phonons, as the bare bands' conductivity masses, averaged over each edge's carriers at 300 K", "program": "The DFT code and BoltzTraP2 26.3.1", "known_error": "We have no test on the edges of a gap that may lie between d levels, whose masses depend strongly on the functional."}, "notes": ["A carrier's mass is the harmonic mean over directions.", "The distance to the next band is the least at one k-point, among the states within 0.1 eV of the edge.", "Coordinates of k are in the reciprocal axes of the conventional cell."], "caution": "Some of these results are doubtful; see the notes after them.", "values": {"electron_mass_mₑ": 0.89, "electron_masses_by_direction_mₑ": {"along b": 0.62, "at 6° from the normal to the ab plane": 0.9, "at 6° from a": 1.6}, "electron_density_of_states_mass_mₑ": 1.4, "effective_density_of_conduction_states_at_300_K_per_cm3": 4.3e+19, "conduction_bottom_at": "near k = (0, 0.66, 0)", "distance_to_the_next_conduction_band_eV": 0.63, "hole_mass_mₑ": 1.3, "hole_masses_by_direction_mₑ": {"at 3° from a": 0.84, "along b": 1.0, "at 3° from the normal to the ab plane": 6.5}, "hole_density_of_states_mass_mₑ": 3.0, "effective_density_of_valence_states_at_300_K_per_cm3": 1.3e+20, "valence_top_at": "zone-boundary point k = (0.5, 0.5, −0.5)", "distance_to_the_next_valence_band_eV": 0.74}, "structure": {"cell": {"a": 10.031, "b": 11.181, "c": 8.948, "beta": 110.74}, "sites": [["Sr", "4i", 0.0748, 0, 0.1969], ["Sr", "4i", 0.337, 0, 0.0097], ["Sr", "4i", 0.3901, 0, 0.6137], ["Sr", "8j", 0.1728, 0.2687, 0.7586], ["Cr", "4g", 0, 0.243, 0], ["N", "4i", 0.3423, 0, 0.3147], ["N", "8j", 0.0663, 0.3333, 0.1691], ["N", "8j", 0.1326, 0.1495, 0.9855]], "relaxed_in": "r²SCAN", "starting_structure": "a guess, made by putting other elements into another crystal's structure, and relaxing or resizing it with learned potentials"}, "ground_state": {"method": "r²SCAN", "program": "dft", "energy_above_hull_meV_per_atom": 2, "magnetic_order": "none"}, "notes_on_the_results": {"notes": ["The gap of these bands, 0.35 eV, is well under HSE06's with spin–orbit coupling, 0.59, but HSE06 can overstate the gaps of such compounds, so either may be the nearer.", "The remaining notes are on the crystal's structure and ground state.", "In r²SCAN, a gap as narrow as this crystal's is often half the real one, or less."]}, "run_times": {"this_property": ["r²SCAN single point with band energies, 5 runs (22 atoms, 45 k-points): from 14 s (bands at 44 k-points) to 46 s (bands at 320 k-points) on 16 vCPUs (AMD EPYC), summing to 2.6 min.", "r²SCAN single point with band energies (22 atoms, 45 k-points, bands at 1 k-point): 21 s on 4 vCPUs (AMD EPYC).", "BoltzTraP2, band interpolation and Boltzmann transport (22 atoms, 3 bands, 533 irreducible k-points): 4 s on 4 vCPUs (AMD EPYC).", "Together these used 44 vCPU-minutes."]}}